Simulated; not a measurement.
{"formula": "Sr3Rh7P2", "space_group": "R-3m", "property": "orbital make-up of the electronic states", "method": {"name": "r²SCAN, with Löwdin's projections of the states", "program": "our DFT code", "known_error": "In our tests on 61 crystals, our DFT code and VASP agreed within 0.05 eV on a centre and 1 point on a share nine times in ten, but another choice of orbitals often changes a share by 10 to 60% of itself, and typically moves a centre by 0.1 eV, or by 0.3 for an early metal's d and 0.7 for a metal's p."}, "notes": ["Our DFT code projects the states on free atoms' orbitals, made orthogonal by Löwdin's method, and our own script averages over energy, so counts and shares are approximate.", "A shell's centre is the mean energy of the middle 80% of its filled states, over all its element's atoms, and its marks are the means around their 10% and 90% points. Its count includes its share of the bonds, so a formally empty shell has one too.", "Energies are from the Fermi level, and states are counted down to −12 eV, or −17 for P 3p. A shell may have gaps between its marks, so its centre is a mean and needn't be a level. Weight in a distant band can pull a mark far out, and the centre too.", "Densities of states are of both spins, and are converged to about 5%, except beside narrow peaks and in dips. Those at the Fermi level are averaged over about 0.1 eV, so beside a steep edge they take in its tail.", "The rest of the states lies in shells that aren't named, such as most elements' outer s, or in no orbital, as between the atoms. Most metals' empty p shells aren't projected on, so their neighbours' counts and shares take in part of that weight.", "The empty d shell of Sr is projected on for the shares, and not for the counts.", "The d shell of Sr is wide enough to take in part of the neighbours' states, so its weight at the Fermi level can be too high."], "structure": {"cell": {"a": 5.677, "c": 23.392}, "sites": [["Sr", "3a", 0, 0, 0], ["Sr", "6c", 0, 0, 0.1429], ["Rh", "3b", 0, 0, 0.5], ["Rh", "18h", 0.1606, 0.8394, 0.4018], ["P", "6c", 0, 0, 0.3299]], "relaxed_in": "r²SCAN", "starting_structure": "a guess, made by putting other elements into another crystal's structure, and relaxing or resizing it with learned potentials"}, "values": {"filled_shells": {"Rh 4d": {"electrons_per_atom": 8.4, "centre_eV": -2.28, "lower_mark_eV": -4.7, "upper_mark_eV": -0.7}, "P 3p": {"electrons_per_atom": 3.3, "centre_eV": -5.53, "lower_mark_eV": -6.6, "upper_mark_eV": -1.8}}, "states_at_the_fermi_level_per_eV_per_atom": 0.66, "mean_states_per_eV_per_atom_in_ranges_from_the_fermi_level": {"−1.5 to 0 eV": 1.2, "−0.3 to 0 eV": 0.74, "0 to 0.3 eV": 0.56, "0 to 1.5 eV": 0.4}, "shares_at_the_fermi_level_percent": {"Rh 4d": 64, "Sr 4d": 12, "P 3p": 9, "the rest": 15}, "states_at_the_fermi_level_per_eV_per_atom_of_its_element": {"Sr 4d": 0.32, "Rh 4d": 0.72, "P 3p": 0.36}}, "ground_state": {"method": "r²SCAN", "program": "our DFT code", "energy_above_hull_meV_per_atom": 0, "magnetic_order": "none"}, "notes_on_the_results": {"notes": ["Within 1.5 eV of the Fermi level the density of states, per eV and atom and averaged over about 0.1 eV, is highest (1.96) at −1.10 eV. Within 1.5 eV of the Fermi level it is lowest (0.25) at +0.55 eV."]}, "run_times": {"this_property": ["Our DFT code, r²SCAN single point with density of states, 2 runs (12 atoms, 8×8×8 k-mesh, 14×14×14 k-mesh for the density of states): 44 to 45 s each on 16 vCPUs (AMD EPYC).", "Of these, the runs added for the analysis of the shells (methods run: r²SCAN) used 12 vCPU-minutes.", "Of these, the runs added for the analysis of the Fermi level (methods run: r²SCAN) used 12 vCPU-minutes.", "A calculation may also rest on runs that weren't added for it."]}}